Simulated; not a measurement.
{"property": "segregation of a dopant, solute or vacancy to a planar fault", "host": "AlN", "host_structure": "zinc-blende", "fault": "intrinsic stacking fault on (1 1 1)", "guest": "Ge on a site of Al, at a charge of +1", "series": ["Guests on sites of Al at the intrinsic stacking fault on (1 1 1) in zinc-blende AlN"], "definition": "A segregation energy is that of the cell with the guest at a site, less that with it at the reference, 12.9 Å from the fault's middle. A negative one means that the fault binds the guest. The cell has a uniform background of opposite charge, and no free carriers. The record is for this charge alone, which needn't be the stable one. The fault is polar: in r²SCAN an electron's potential energy steps by +0.516 eV across it, as the height rises towards the cation face. So a positive guest lies 0.516 eV higher anywhere below the fault, until free carriers screen the step. Its energies are shifted to count from the crystal on the other side, with the repeated cell's own field taken out. Every method takes r²SCAN's step, so they agree more than they otherwise would. ", "method": "r²SCAN in VASP 6.6.1, with plane waves and PAW, in a fixed periodic cell of 264 sites, in which the faults lie 28 Å apart and the guest 10.7 Å from its images. The learned potential PET-MAD, which knows no charge, relaxed 24 starts, with the guest or its neighbours pushed off each site. r²SCAN relaxed every atom, from each ideal site, shaken and without symmetry. It took the PAW files N, Al and Ge_d, and our own optimiser moved the atoms. Any Bader charges are critic2's, on VASP's grid, and any moments are within the PAW spheres. The plane waves had a cutoff of 500 eV, with Gaussian smearing of 0.01 eV, and energies are taken to zero width. The k-mesh was 2×2×1, shifted off Γ. Each final structure was run with and without spin, unless it had closed shells and a gap of over 0.4 eV, and the lower state kept. HSE06 and PBEsol repeated the main sites as single points on r²SCAN's structures, at 500 and 500 eV. The structures were scaled by 1.002 for PBEsol, which brings the pure host to that functional's own volume. HSE06 began from r²SCAN's spin, at the one k-point (¼, ¼, ¼) and with a coarser grid for the orbitals, and its energies add r²SCAN's change from those to its own mesh and grid. There is no spin–orbit coupling, and no vibration or temperature. Neighbours are listed out to 2.31 Å, or to 1.22 times the nearest one's distance if that is more. The clean fault's and the perfect crystal's values are from smaller cells, with their own meshes and cutoffs. VASP's warning BRMIX is harmless where it comes from starting a charged cell with neutral atoms' densities.", "known_errors": "No segregation energy has been checked against a measurement. Wider or longer cells moved ten guests' energies by 0.003 eV (3%) on average, and at most by 0.019. A search with about three times the starts, and harder shakes, changed one of 32 cases drawn at random by over 0.01 eV: an interstitial H, by 0.08. None of those guests had a lone pair. Any checks and tests that are quoted were made in another program, our DFT code, on like cells. On 33 cases in semiconductors, the two programs' segregation energies differed on average by 0.005 eV (2%) in r²SCAN and 0.004 (2%) in HSE06, and at most by 0.04 of 1.5 eV.", "segregation_energy_on_the_site_nearest_the_fault's_middle_eV": {"r2SCAN": 0.308, "HSE06": 0.302, "PBEsol": 0.297}, "agreement": "The methods agree on the sign. They span 0.011, or 4% of their mean size.", "lowest_site_near_the_fault": {"height_ang": 2.81, "segregation_energy_eV": {"r2SCAN": 0.088, "HSE06": 0.083, "PBEsol": 0.085}}, "sites": [{"height_ang": 0.31, "segregation_energy_eV": {"r2SCAN": 0.308, "HSE06": 0.302, "PBEsol": 0.297}, "r2SCAN": {"without_the_guest": {"stacking": "hexagonal", "neighbours_ang": "4 N at 1.887"}, "neighbours_ang": "1 N at 1.869, 3 N at 1.874", "move_off_the_site_ang": 0.0, "bader_charge_e": 2.0, "gap_on_a_mesh_that_misses_the_band_edges_eV": 4.18}}, {"height_ang": -2.19, "segregation_energy_eV": {"r2SCAN": 0.47, "HSE06": 0.47, "PBEsol": 0.462}, "r2SCAN": {"without_the_guest": {"stacking": "hexagonal", "neighbours_ang": "1 N at 1.884, 3 N at 1.890"}, "neighbours_ang": "1 N at 1.871, 3 N at 1.879", "move_off_the_site_ang": 0.01, "bader_charge_e": 2.0, "gap_on_a_mesh_that_misses_the_band_edges_eV": 4.01}}, {"height_ang": 2.81, "segregation_energy_eV": {"r2SCAN": 0.088, "HSE06": 0.083, "PBEsol": 0.085}, "r2SCAN": {"without_the_guest": {"stacking": "cubic", "neighbours_ang": "3 N at 1.887, 1 N at 1.895"}, "neighbours_ang": "4 N at 1.875", "move_off_the_site_ang": 0.0, "bader_charge_e": 2.0, "gap_on_a_mesh_that_misses_the_band_edges_eV": 4.26}}, {"height_ang": -4.71, "segregation_energy_eV": {"r2SCAN": 0.511}, "r2SCAN": {"without_the_guest": {"stacking": "cubic", "neighbours_ang": "4 N at 1.891"}, "neighbours_ang": "4 N at 1.878", "move_off_the_site_ang": 0.0, "bader_charge_e": 2.0, "gap_on_a_mesh_that_misses_the_band_edges_eV": 3.86}}, {"height_ang": -12.28, "segregation_energy_eV": {"r2SCAN": 0.514}, "r2SCAN": {"without_the_guest": {"stacking": "cubic", "neighbours_ang": "4 N at 1.891"}, "neighbours_ang": "4 N at 1.879", "move_off_the_site_ang": 0.0, "bader_charge_e": 2.0, "gap_on_a_mesh_that_misses_the_band_edges_eV": 3.82}}, {"height_ang": 12.9, "role": "the reference", "stands_at_eV": 0.0, "r2SCAN": {"without_the_guest": {"stacking": "cubic", "neighbours_ang": "4 N at 1.891"}, "neighbours_ang": "4 N at 1.879", "move_off_the_site_ang": 0.0, "bader_charge_e": 2.0, "gap_on_a_mesh_that_misses_the_band_edges_eV": 3.92}}], "clean_fault_r2SCAN": {"energy_mJ_per_m2": -166, "expansion_along_the_normal_ang": -0.045, "volume_for_each_site_ang3": 10.4}, "perfect_crystal_r2SCAN": {"space_group": "F-43m (216)", "unstrained_cell_to_which_the_indices_refer": {"a_ang": 4.368, "b_ang": 4.368, "c_ang": 4.368, "alpha": 90.0, "beta": 90.0, "gamma": 90.0}, "bulk_modulus_at_fixed_shape_and_sites_GPa": 212, "unstrained_gap_on_its_own_denser_mesh_eV": 3.94}, "structures_r2SCAN": {"about": "The atoms are those nearest the guest, in Å from it, with z along the fault's normal.", "cell_ang": [[9.265, -5.349, 0.0], [0.0, 10.698, 0.0], [0.0, 0.0, 27.693]], "at_a_height_of_0.31_ang": ["Ge 0.000 0.000 0.000", "N -0.001 0.000 1.869", "N -1.530 -0.883 -0.624", "N 0.000 1.767 -0.624", "N 1.530 -0.883 -0.624", "Al -0.001 1.813 2.516", "Al 1.569 -0.906 2.516", "Al -1.571 -0.906 2.516", "Al -1.545 -0.893 -2.546", "Al 0.001 1.785 -2.547", "Al 1.547 -0.892 -2.546", "Al 1.568 2.687 0.002", "Al 3.111 0.014 0.001", "Al -1.544 -2.701 0.002", "Al 1.544 -2.701 0.001", "Al -3.111 0.014 0.001", "Al -1.567 2.688 0.002", "N 0.001 0.000 -3.136"], "at_the_reference": ["Ge 0.000 0.000 0.000", "N 1.534 0.886 -0.624", "N -1.533 0.886 -0.624", "N 0.000 -1.772 -0.624", "N 0.000 -0.001 1.881", "Al -3.112 -0.014 0.009", "Al 1.544 2.703 0.009", "Al 3.113 -0.014 0.010", "Al -1.569 -2.688 0.009", "Al 1.569 -2.689 0.010", "Al -1.544 2.704 0.010", "Al 1.544 0.893 -2.558", "Al -1.569 -0.907 2.538", "Al 0.000 -1.783 -2.558", "Al 0.000 1.811 2.538", "Al 1.569 -0.907 2.538", "Al -1.544 0.893 -2.558"]}, "run_times": ["r²SCAN relaxation of the perfect crystal, in VASP (2 atoms): 113 s on 16 vCPUs (Intel Xeon).", "r²SCAN relaxation of a fault, with single points of it and of the perfect crystal, in VASP, 2 runs (22 to 40 atoms): 637 to 1,898 s each on 32 vCPUs (AMD EPYC, Intel Xeon).", "a search of a guest's sites and forms on the learned potential PET-MAD (264 atoms): 289 s on 16 vCPUs (AMD EPYC).", "r²SCAN runs of the wide cell without a guest, in VASP, 2 runs (264 atoms): 1,309 to 8,122 s each on 32 vCPUs (AMD EPYC).", "r²SCAN relaxation and single point of a guest at one site, in VASP, 6 runs (264 atoms): 2,991 to 7,601 s each on 32 vCPUs (AMD EPYC, Intel Xeon).", "HSE06 single points on r²SCAN's structures, in VASP, 4 runs (264 atoms): 3,346 to 4,014 s each on 32 vCPUs (AMD EPYC).", "PBEsol search for the perfect crystal's volume, in VASP (2 atoms): 26 s on 16 vCPUs (AMD EPYC).", "PBEsol single points on r²SCAN's structures, in VASP, 4 runs (264 atoms): 406 to 499 s each on 32 vCPUs (AMD EPYC, Intel Xeon)."]}